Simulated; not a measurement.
{"series": "Adsorption of compounds of W on amorphous InGaZnO₄ with 6.9 OH per nm²", "what_changes": "the ligands", "about": "These values are gathered from the members' own records, and the series may have further members that aren't given here. A pair of members is compared in the methods that have both. The methods disagree on it if two put it in opposite orders, each by more than any stated margin, and it's otherwise too close to tell if one is within that margin. Signs are counted likewise. A percentage is null where the mean size is within the margin. Agreement between methods doesn't show that they're right.", "quantities": [{"quantity": "adsorption energy, in eV", "methods_and_checks": ["Plane-wave PAW DFT, with one adsorbate in a periodic slab's cell. A learned potential proposed the poses, r²SCAN+rVV10 relaxed the best, and the other functionals took its lowest structure, which they relaxed again on metals and left as it was elsewhere, so another form may be lower in them. Each value is for the lowest structure found in which the adsorbate stays whole, counted from the clean slab and the free adsorbate, and is negative for binding. A member that reacted in every start, or in effect in its lowest structure, is missing. Reactions weren't searched for and no barrier was calculated, so a member with no remark on a lower product may be only metastable too. Members can also differ in their cell, as each one's coverage shows, and unlike surfaces in their slab's thickness and in how fully they're ended."], "members": [{"member": "WCl5", "note": "0.9 per nm²; W bonded to the surface's O at 1.78 Å, hydrogen-bonded, with 1 In–O, 1 Zn–O and 1 O–H bonds of the slab opened; counted from a metastable form of the clean slab; its class is unchecked against measurements", "r²SCAN+rVV10": -3.32, "rev-vdW-DF2": -2.83, "RPBE-D3": -2.9, "HSE06-D3": -3.49, "ωB97M-V": -3.41}, {"member": "WF6", "note": "0.9 per nm²; W bonded to the surface's O at 1.78 Å, hydrogen-bonded, with 1 In–O, 1 Zn–O and 1 O–H bonds of the slab opened; counted from a metastable form of the clean slab; its class is unchecked against measurements", "r²SCAN+rVV10": -2.2, "rev-vdW-DF2": -1.66, "RPBE-D3": -1.35, "HSE06-D3": -2.08, "ωB97M-V": -2.16}, {"member": "W(CO)6", "note": "0.9 per nm²; hydrogen-bonded, reaching below the outermost atoms; counted from a metastable form of the clean slab; its class is unchecked against measurements", "r²SCAN+rVV10": -0.73, "rev-vdW-DF2": -0.58, "RPBE-D3": -0.74, "HSE06-D3": -0.83, "ωB97M-V": -0.75}, {"member": "W(NtBu)2(NMe2)2", "note": "0.4 per nm²; W bonded to the surface's O at 2.01 Å, hydrogen-bonded, with 1 W–N bond much stretched, with 1 Ga–O bond of the slab opened; counted from a metastable form of the clean slab; its class is unchecked against measurements; its own record has a doubt", "r²SCAN+rVV10": -2.2, "rev-vdW-DF2": -1.82, "RPBE-D3": -2.03, "HSE06-D3": -2.12, "ωB97M-V": -2.24}], "agreement": {"margin": 0.05, "all methods": {"on_each_member's_sign": {"agree": 4, "disagree": 0}, "on_each_pair's_order": {"agree": 5, "disagree": 0, "too_close_to_tell": 1}}, "rev-vdW-DF2 against r²SCAN+rVV10": {"on_each_member's_sign": {"agree": 4, "disagree": 0}, "on_each_pair's_order": {"agree": 5, "disagree": 0, "too_close_to_tell": 1}, "mean_difference": 0.39, "mean_absolute_difference_as_percent_of_the_mean_size": 18.5, "mean_absolute_difference_in_changes_between_members_as_percent_of_their_mean_size": 16.5}, "RPBE-D3 against r²SCAN+rVV10": {"on_each_member's_sign": {"agree": 4, "disagree": 0}, "on_each_pair's_order": {"agree": 5, "disagree": 0, "too_close_to_tell": 1}, "mean_difference": 0.358, "mean_absolute_difference_as_percent_of_the_mean_size": 17.2, "mean_absolute_difference_in_changes_between_members_as_percent_of_their_mean_size": 36.4}, "HSE06-D3 against r²SCAN+rVV10": {"on_each_member's_sign": {"agree": 4, "disagree": 0}, "on_each_pair's_order": {"agree": 5, "disagree": 0, "too_close_to_tell": 1}, "mean_difference": -0.0175, "mean_absolute_difference_as_percent_of_the_mean_size": 5.6, "mean_absolute_difference_in_changes_between_members_as_percent_of_their_mean_size": 13.5}, "ωB97M-V against r²SCAN+rVV10": {"on_each_member's_sign": {"agree": 4, "disagree": 0}, "on_each_pair's_order": {"agree": 5, "disagree": 0, "too_close_to_tell": 1}, "mean_difference": -0.0275, "mean_absolute_difference_as_percent_of_the_mean_size": 2.2, "mean_absolute_difference_in_changes_between_members_as_percent_of_their_mean_size": 5.3}}}]}